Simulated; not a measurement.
{"series": "Wet etching by OH⁻ with N(CH₃)₄⁺, with 3 further water molecules: Si–OH, with OH or OSiH₃ on the centre", "what_changes": "the number of OSiH₃ groups on the centre", "about": "These values are gathered from the members' own records, and the series may have further members that aren't given here. A pair of members is compared in the methods that have both. The methods disagree on it if two put it in opposite orders, each by more than any stated margin, and it's otherwise too close to tell if one is within that margin. Signs are counted likewise. A percentage is null where the mean size is within the margin. Agreement between methods doesn't show that they're right.", "quantities": [{"quantity": "the free-energy barrier at 25 °C, in kJ/mol, as the largest rise from the separate reactants, their complex or an intermediate", "methods_and_checks": ["Each cluster is a free molecule, whose name gives the bond that breaks after a dash, or as atoms 1 and 2 of its SMILES, and one step's rate isn't a film's etch rate. The functionals' values are def2-TZVPD single points by PySCF 2.15.1, in SMD water unless another continuum is named, on B3LYP-D4's structures, which a learned potential proposed, and with B3LYP-D4's vibrations. Any CCSD(T) is Psi4 1.11's DLPNO, with MP2's correction to the basis limit and ωB97M-V's solvation. The separate reactants are the cluster alone, and the etchant with its waters, each at 1 mol/L but for water, which is pure. Every method's barrier is along the path whose top is the lowest found by ωB97M-V, though it may start from a minimum beside that path, and every method's highest free energy is on that same path, which needn't be the lowest by the other methods. These calculations missed their check against measurements. ωB97M-V's barriers are 13 kJ/mol (17%) off on average for molecules in water, and order 49 of 53 clearly different pairs rightly, but its differences are about as far off as the measured ones are large. Against films' etch rates it's 27 kJ/mol (30%) off for Si, Ge and their compounds, and 44 (54%) too low for metals' oxides. It orders only 24 of 35 clear pairs of films rightly, and wrongly makes nitride faster than silica in dilute HF, and Ge slower than Si in H₂O₂.", "Water's own path also runs in such a bath, so a barrier above water's doesn't mean that this etchant slows the step.", "The etchant's parts start together, and the cost of bringing them together from a dilute bath is left out."], "members": [{"member": "Si(OH)₃–OH", "note": "Associative. Its zero leaves out the coming together of C₄H₁₂N⁺ and OH⁻ from a dilute bath, whose free energy is +6 kJ/mol by ωB97M-V at 1 mol/L, from three waters round each.", "ωB97M-V": 49.7, "PBE0-D3(BJ)": 55.8, "r²SCAN-D4": 51.1, "LC-ωPBE-D3(BJ)": 53.1, "ωB97M-V in C-PCM": 48.4}, {"member": "Si(OSiH₃)₃–OH", "note": "Associative. Its zero leaves out the coming together of C₄H₁₂N⁺ and OH⁻ from a dilute bath, whose free energy is +6 kJ/mol by ωB97M-V at 1 mol/L, from three waters round each.", "ωB97M-V": 64.5, "PBE0-D3(BJ)": 70.9, "r²SCAN-D4": 65.7, "LC-ωPBE-D3(BJ)": 67.9, "ωB97M-V in C-PCM": 67.2}], "agreement": {"margin": 4.0, "all methods": {"on_each_member's_sign": {"agree": 2, "disagree": 0}, "on_each_pair's_order": {"agree": 1, "disagree": 0}}, "PBE0-D3(BJ) against ωB97M-V": {"on_each_member's_sign": {"agree": 2, "disagree": 0}, "on_each_pair's_order": {"agree": 1, "disagree": 0}, "mean_difference": 6.25, "mean_absolute_difference_as_percent_of_the_mean_size": 10.9, "mean_absolute_difference_in_changes_between_members_as_percent_of_their_mean_size": 2.0}, "r²SCAN-D4 against ωB97M-V": {"on_each_member's_sign": {"agree": 2, "disagree": 0}, "on_each_pair's_order": {"agree": 1, "disagree": 0}, "mean_difference": 1.3, "mean_absolute_difference_as_percent_of_the_mean_size": 2.3, "mean_absolute_difference_in_changes_between_members_as_percent_of_their_mean_size": 1.4}, "LC-ωPBE-D3(BJ) against ωB97M-V": {"on_each_member's_sign": {"agree": 2, "disagree": 0}, "on_each_pair's_order": {"agree": 1, "disagree": 0}, "mean_difference": 3.4, "mean_absolute_difference_as_percent_of_the_mean_size": 6.0, "mean_absolute_difference_in_changes_between_members_as_percent_of_their_mean_size": 0.0}, "ωB97M-V in C-PCM against ωB97M-V": {"on_each_member's_sign": {"agree": 2, "disagree": 0}, "on_each_pair's_order": {"agree": 1, "disagree": 0}, "mean_difference": 0.7, "mean_absolute_difference_as_percent_of_the_mean_size": 3.5, "mean_absolute_difference_in_changes_between_members_as_percent_of_their_mean_size": 27.0}}}, {"quantity": "the path's highest free energy above the separate reactants at 25 °C, in kJ/mol", "methods_and_checks": ["Each cluster is a free molecule, whose name gives the bond that breaks after a dash, or as atoms 1 and 2 of its SMILES, and one step's rate isn't a film's etch rate. The functionals' values are def2-TZVPD single points by PySCF 2.15.1, in SMD water unless another continuum is named, on B3LYP-D4's structures, which a learned potential proposed, and with B3LYP-D4's vibrations. Any CCSD(T) is Psi4 1.11's DLPNO, with MP2's correction to the basis limit and ωB97M-V's solvation. The separate reactants are the cluster alone, and the etchant with its waters, each at 1 mol/L but for water, which is pure. Every method's barrier is along the path whose top is the lowest found by ωB97M-V, though it may start from a minimum beside that path, and every method's highest free energy is on that same path, which needn't be the lowest by the other methods. These calculations missed their check against measurements. ωB97M-V's barriers are 13 kJ/mol (17%) off on average for molecules in water, and order 49 of 53 clearly different pairs rightly, but its differences are about as far off as the measured ones are large. Against films' etch rates it's 27 kJ/mol (30%) off for Si, Ge and their compounds, and 44 (54%) too low for metals' oxides. It orders only 24 of 35 clear pairs of films rightly, and wrongly makes nitride faster than silica in dilute HF, and Ge slower than Si in H₂O₂.", "Water's own path also runs in such a bath, so a barrier above water's doesn't mean that this etchant slows the step.", "The etchant's parts start together, and the cost of bringing them together from a dilute bath is left out."], "members": [{"member": "Si(OH)₃–OH", "ωB97M-V": 32.2, "PBE0-D3(BJ)": 36.6, "r²SCAN-D4": 29.3, "LC-ωPBE-D3(BJ)": 40.3, "ωB97M-V in C-PCM": 24.4}, {"member": "Si(OSiH₃)₃–OH", "ωB97M-V": 39.0, "PBE0-D3(BJ)": 44.6, "r²SCAN-D4": 39.8, "LC-ωPBE-D3(BJ)": 43.2, "ωB97M-V in C-PCM": 36.9}], "agreement": {"margin": 4.0, "all methods": {"on_each_member's_sign": {"agree": 2, "disagree": 0}, "on_each_pair's_order": {"agree": 0, "disagree": 0, "too_close_to_tell": 1}}, "PBE0-D3(BJ) against ωB97M-V": {"on_each_member's_sign": {"agree": 2, "disagree": 0}, "on_each_pair's_order": {"agree": 1, "disagree": 0}, "mean_difference": 5.0, "mean_absolute_difference_as_percent_of_the_mean_size": 14.0, "mean_absolute_difference_in_changes_between_members_as_percent_of_their_mean_size": 17.6}, "r²SCAN-D4 against ωB97M-V": {"on_each_member's_sign": {"agree": 2, "disagree": 0}, "on_each_pair's_order": {"agree": 1, "disagree": 0}, "mean_difference": -1.05, "mean_absolute_difference_as_percent_of_the_mean_size": 5.2, "mean_absolute_difference_in_changes_between_members_as_percent_of_their_mean_size": 54.4}, "LC-ωPBE-D3(BJ) against ωB97M-V": {"on_each_member's_sign": {"agree": 2, "disagree": 0}, "on_each_pair's_order": {"agree": 0, "disagree": 0, "too_close_to_tell": 1}, "mean_difference": 6.15, "mean_absolute_difference_as_percent_of_the_mean_size": 17.3, "mean_absolute_difference_in_changes_between_members_as_percent_of_their_mean_size": 57.4}, "ωB97M-V in C-PCM against ωB97M-V": {"on_each_member's_sign": {"agree": 2, "disagree": 0}, "on_each_pair's_order": {"agree": 1, "disagree": 0}, "mean_difference": -4.95, "mean_absolute_difference_as_percent_of_the_mean_size": 13.9, "mean_absolute_difference_in_changes_between_members_as_percent_of_their_mean_size": 83.8}}}]}